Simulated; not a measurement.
{"formula": "RaPdO2", "space_group": "Cmcm", "property": "effective masses", "method": {"name": "r²SCAN without spin–orbit coupling or phonons, as the bare bands' conductivity masses, averaged over each edge's carriers at 300 K", "program": "The DFT code and BoltzTraP2 26.3.1"}, "notes": ["A carrier's mass is the harmonic mean over directions.", "The distance to the next band is the least at one k-point, among the states within 0.1 eV of the edge.", "Coordinates of k are in the reciprocal axes of the conventional cell.", "The remaining notes are on the crystal's structure and ground state.", "Nearly all the compounds of Ra from which the hull is built are copies of like elements' compounds, so a missing competing phase is likelier than usual."], "caution": "Some of these results are doubtful; see the notes after them.", "structure": {"cell": {"a": 5.95, "b": 9.453, "c": 5.306}, "sites": [["Ra", "4c", 0, 0.3458, 0.25], ["Pd", "4a", 0, 0, 0], ["O", "8g", 0.2267, 0.083, 0.25]], "relaxed_in": "r²SCAN", "starting_structure": "a guess, made by putting other elements into another crystal's structure, with its cell estimated from like compounds, by learned potentials and a fit to DFT's volumes"}, "values": {"electron_mass_mₑ": 1.2, "electron_masses_by_direction_mₑ": {"along c": 0.62, "along a": 1.1, "along b": 29}, "electron_density_of_states_mass_mₑ": 4.7, "effective_density_of_conduction_states_at_300_K_per_cm3": 2.5e+20, "conduction_bottom_at": "near k = (0.5, 0.5, 0.33)", "distance_to_the_next_conduction_band_eV": 0.27, "hole_mass_mₑ": 1.0, "hole_masses_by_direction_mₑ": {"along c": 0.35, "along a": 9.4, "along b": 29}, "hole_density_of_states_mass_mₑ": 3.3, "effective_density_of_valence_states_at_300_K_per_cm3": 1.5e+20, "valence_top_at": "Γ", "distance_to_the_next_valence_band_eV": 0.44}, "ground_state": {"method": "r²SCAN", "program": "dft", "energy_above_hull_meV_per_atom": 0, "magnetic_order": "none"}, "notes_on_the_results": {"notes": ["The gap of these bands, 1.01 eV, is well under HSE06's with spin–orbit coupling, 2.36, so their edges may be other states than the real ones, or have other shapes.", "The remaining notes are on the crystal's structure and ground state.", "In our tests on compounds of Rh, Ir, Pd, Pt or Au with oxygen or a halogen, so narrow a gap in r²SCAN was typically 45 to 65% narrower than HSE06's, which may itself be too wide."], "on_the_method": {"known_error": "These bands' gap is far from HSE06's, which our tests don't cover, and a light band's mass can then be off by a factor of two or more."}}, "run_times": {"this_property": ["r²SCAN single point with band energies, 2 runs (8 atoms, 72 k-points): 12 s (bands at 1 k-point) and 22 s (bands at 72 k-points) on 4 vCPUs (Intel Xeon).", "r²SCAN single point with band energies, 5 runs (8 atoms, 72 k-points): from 5 s (bands at 255 k-points) to 15 s (bands at 244 k-points) on 16 vCPUs, summing to 49 s.", "BoltzTraP2, band interpolation and Boltzmann transport (8 atoms, 3 bands, 812 irreducible k-points): 32 s on 4 vCPUs (Intel Xeon).", "Together these used 17 vCPU-minutes."]}}